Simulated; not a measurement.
{"material": "Fm-3m Rh(111) on Fm-3m Mg₂Si(111)", "family": "metals on semiconductors and insulators", "design": {"substrate": "Mg2Si", "film": "Rh", "fit": 1}, "method": "One abrupt interface between two stoichiometric slabs in vacuum, at 0 K, with the film strained to the substrate. Indices are on the axes of each space group's standard setting. Each crystal was relaxed beforehand in r²SCAN+rVV10 in VASP. The learned potential PET-MAD ranked its faces and endings, and with D3 chose the arrangement, and but for magnetic metals and some other magnets set the film's thinning and inner displacements and each slab's far face, which DFT holds as they are. r²SCAN+rVV10 in our DFT code (PAW, 480 eV, dipole correction) relaxed up to 6 Å on each side of the interface, and the same atoms of each slab alone, for up to three pairs of endings. The values are those of the pair with the highest work of separation less the cost of its two cuts, which is the potential's less what the bare slabs gain in DFT. Band edges are those of the unstrained bulk crystals in HSE06, plus any spin–orbit shift from r²SCAN in VASP, lined up by the atoms' potentials in each slab's middle, and followed to the interface along any field there.", "check_against_measurements": {"summary": "The barriers were compared with published measurements on 249 pairs, whatever face was measured and with a pair's two barriers related by its measured gap, and were 0.45 eV off for electrons and 0.53 for holes (root mean square), with the largest misses on wide gaps. Their differences between two substrates under one metal beat predicting none, though for electrons only narrowly without the gaps of over 5 eV, but those between two metals on one substrate didn't: they were 0.44 eV off against 0.38, though 70% of those measured at 0.2 eV or more had the right sign. The works were compared with those of 62 pairs, mostly from liquid drops on ceramics or glass and then raised by 28% (the median by which the solid metals' calculated surface energies exceed their liquids' measured surface tensions), and were 0.76 J/m² too high on average, most of all on nitrides, SiC and diamond, and their differences were worse than predicting none (1.04 against 0.54 J/m²). The dipole is unchecked. Where two metals' barriers were calculated to differ by 0.65 eV or more, the measured difference was typically a third of that, so a ranking of metals is the calculation's, and may not hold in real contacts. The 25 electron barriers that were calculated at 0.6 eV or less, with 1.5 eV or more for holes, were 0.5 eV too low on average. About a fifth of the library was added after this comparison: most of its magnets, ordered alloys and semimetals, every crystal of over 24 atoms, and those with Pr, Nd or a noble gas. Eleven electron barriers with those metals, seven of them Cr's, were then 0.77 eV off, or 0.43 without Cr on BN, which was 2.2 eV too low. Three more were stopped unfinished.", "properties": {"electron barrier": {"bar": "missed, with an error in a change of substrate of 0.63 eV, against a bar of 0.40 and 1.31 for predicting no change", "least_change_taken_as_resolved": "0.65 eV"}, "hole barrier": {"bar": "missed, with an error in a change of substrate of 0.80 eV, against a bar of 0.40 and 1.71 for predicting no change", "least_change_taken_as_resolved": "0.8 eV"}}, "failed": {"a barrier's change between two metals on one substrate": "an error of 0.44 eV, against a bar of 0.40 and 0.38 for predicting no change", "work of separation": "an error in a change of 1.04 J/m², against a bar of 0.45 and 0.54 for predicting no change"}}, "known_limit": "Against measurements of liquid metals on crystals with a gap, this method's works of separation did worse than predicting no change. They are those of ideal, clean faces, and can be many times the measured ones, above all on diamond, SiC and nitrides. Our DFT code often warns that a k-mesh, which is shifted off Γ, lacks the crystal's symmetry. For 107 bulk crystals with that warning, the HSE06 gaps were within 0.1 eV of VASP's. Its effect on the slabs is untested.", "warnings": ["Nothing tests how far the two crystals would react in time, or whether this interface could be grown. Other faces, endings or oxygen contents can give very different values."], "substrate": {"formula": "Mg2Si", "space_group": "Fm-3m", "lattice_lengths_A": [6.322, 6.322, 6.322], "face": "(111)", "cells_in_the_ending": 1, "outer_planes_before_relaxing": "Mg, Si at 0.9 Å, Mg at 1.8 Å", "on_the_relaxed_bare_face": "each element's outermost atom lies at a depth of 0.0 Å for Mg and 0.7 Å for Si", "hse06_gap_eV": 0.54, "r2scan_rvv10_gap_without_spin_orbit_coupling_eV": 0.4, "spin_orbit_coupling_included": false, "bare_ionisation_energy_eV": 3.44, "bare_electron_affinity_eV": 2.9}, "film": {"formula": "Rh", "space_group": "Fm-3m", "lattice_lengths_A": [3.795, 3.795, 3.795], "face": "(111)", "cells_in_the_ending": 1, "outer_planes_before_relaxing": "Rh, Rh at 2.2 Å", "note": "The lattice lengths are the unstrained crystal's, and the bare levels the strained film's.", "bare_work_function_eV": 5.32}, "fit": "3 cells of Rh(111) on 1 of Mg₂Si(111), with [11-2] along [10-1], in 17.3 Å² and 39 atoms; the film is strained by −3.8% and −3.8% in the plane and +2.3% along its normal", "values": {"electron_barrier_eV": 0.08, "hole_barrier_eV": 0.45, "work_of_separation_J_per_m2": 2.74, "shortest_distance_across_A": 2.4, "interface_dipole_eV": 2.33}, "standard_errors": {}, "definitions": {"electron_barrier_eV": "The substrate's conduction edge less the Fermi level.", "hole_barrier_eV": "The Fermi level less the substrate's valence edge.", "work_of_separation_J_per_m2": "The energy to part the interface into two relaxed slabs, with the film still strained.", "shortest_distance_across_A": "The shortest distance between an atom of the substrate and one of the film.", "interface_dipole_eV": "How far joining raises the film's levels against the substrate's, from where a common vacuum level puts them."}, "search": ["the learned potential PET-MAD, with D3's dispersion, relaxed 32 placings, and has a work of separation of 3.19 J/m² for this one", "Mg₂Si ends, before relaxing and in one cell of its face, in Mg, Si at 0.9 Å, Mg at 1.8 Å"], "other_endings": [], "bonding": "shortest distance across 2.40 Å (Rh–Si, the film's atom first); contacts within 1.17 times their covalent radii and 0.7 Å of both atoms' shortest: Rh–Si 17.3 per nm² at 2.40–2.42 Å, Rh–Mg 17.3 per nm² at 2.60–2.62 Å", "structure": {"cell_A": [[4.47, 0.0, 0.0], [-2.235, 3.871, 0.0], [0.0, 0.0, 50.4]], "symbols": "Mg Si Mg Mg Si Mg Mg Si Mg Mg Si Mg Mg Si Mg Mg Si Mg Mg Si Mg Rh Rh Rh Rh Rh Rh Rh Rh Rh Rh Rh Rh Rh Rh Rh Rh Rh Rh", "substrate_atoms": 21, "positions_from_the_learned_potential_A": [[0.0, 2.58, 7.35], [0.0, 0.0, 8.03], [2.24, 1.29, 9.02], [0.0, 0.0, 10.8], [2.24, 1.29, 11.73], [-0.0, 2.58, 12.63], [2.24, 1.29, 14.45], [0.0, 2.58, 15.37], [0.0, 0.0, 16.28], [0.0, 2.58, 18.1], [0.0, 0.0, 19.02], [2.24, 1.29, 19.93], [0.0, 0.0, 21.75], [2.24, 1.29, 22.67], [0.0, 2.58, 23.58], [2.24, 1.29, 25.4], [-0.0, 2.58, 26.29], [4.47, 0.0, 27.25], [-0.0, 2.58, 29.02], [2.23, 3.87, 30.01], [2.23, 1.29, 29.82], [-0.76, 3.87, 43.05], [-0.01, 2.58, 40.84], [2.97, 0.0, 38.63], [1.48, 0.01, 36.4], [-0.01, 2.59, 34.19], [0.74, 3.85, 31.92], [3.71, 1.29, 43.05], [2.22, 3.87, 40.84], [0.73, 1.29, 38.63], [3.71, 1.29, 36.4], [4.46, 0.01, 34.19], [0.72, 1.3, 31.91], [1.48, 2.58, 43.05], [2.22, 1.29, 40.84], [2.97, 2.59, 38.63], [1.48, 2.59, 36.4], [2.22, 1.3, 34.16], [-1.48, 2.59, 31.92]], "relaxed_positions_A": [[0.0, 2.58, 7.35], [0.0, 0.0, 8.03], [2.24, 1.29, 9.02], [0.0, 0.0, 10.8], [2.24, 1.29, 11.73], [0.0, 2.58, 12.63], [2.24, 1.29, 14.45], [0.0, 2.58, 15.37], [0.0, 0.0, 16.28], [0.0, 2.58, 18.1], [0.0, 0.0, 19.02], [2.24, 1.29, 19.93], [0.0, 0.0, 21.75], [2.24, 1.29, 22.67], [0.0, 2.58, 23.58], [2.24, 1.29, 25.4], [0.0, 2.58, 26.3], [4.47, 0.0, 27.27], [-0.01, 2.59, 29.0], [2.23, 3.88, 30.07], [2.23, 1.3, 29.85], [-0.76, 3.85, 43.12], [-0.02, 2.55, 40.91], [2.96, -0.02, 38.7], [1.48, -0.01, 36.46], [-0.0, 2.58, 34.25], [0.74, 3.85, 31.96], [3.71, 1.27, 43.12], [2.22, 3.84, 40.91], [0.73, 1.27, 38.7], [3.71, 1.28, 36.46], [4.46, -0.0, 34.25], [0.72, 1.31, 31.99], [1.47, 2.56, 43.12], [2.22, 1.26, 40.91], [2.96, 2.56, 38.7], [1.48, 2.57, 36.46], [2.23, 1.29, 34.22], [-1.47, 2.6, 31.97]], "largest_force_eV_per_A": 0.019}, "run_times": ["structure search with the learned potential PET-MAD and D3 (39 atoms): 70 s on 16 vCPUs (Intel Xeon).", "r²SCAN+rVV10 potentials and edges of a bulk crystal in our DFT code (3 atoms): 5 s on 16 vCPUs (AMD EPYC).", "HSE06 band edges of a bulk crystal in our DFT code (3 atoms): 7 s on 16 vCPUs (AMD EPYC).", "r²SCAN+rVV10 relaxation of a slab in our DFT code, 3 runs (18 to 39 atoms): 28 to 81 s each on 16 vCPUs (Intel Xeon).", "r²SCAN+rVV10 single point of a slab in our DFT code, 3 runs (18 to 39 atoms): 24 to 128 s each on 16 vCPUs (AMD EPYC, Intel Xeon)."]}